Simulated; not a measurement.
{"formula": "LuCrOS2", "space_group": "C2/m", "property": "orbital make-up of the electronic states", "method": {"name": "r²SCAN, with Löwdin's projections of the states", "program": "our DFT code", "known_error": "In our tests on 61 crystals, our DFT code and VASP agreed within 0.05 eV on a centre and 1 point on a share nine times in ten, but another choice of orbitals often changes a share by 10 to 60% of itself, and typically moves a centre by 0.1 eV, or by 0.3 for an early metal's d and 0.7 for a metal's p."}, "notes": ["Our DFT code projects the states on free atoms' orbitals, made orthogonal by Löwdin's method, and our own script averages over energy, so counts and shares are approximate.", "A shell's centre is the mean energy of the middle 80% of its filled states, over all its element's atoms, and its marks are the means around their 10% and 90% points. Its count includes its share of the bonds, so a formally empty shell has one too.", "What a shell has below the lowest energy that is counted, as in the 2s bands of N, O and F, is left out, so its count can be short.", "Energies are from the valence-band top, and states are counted down to −12 eV. A shell may have gaps between its marks, so its centre is a mean and needn't be a level. Weight in a distant band can pull a mark far out, and the centre too.", "The shares of the highest filled and the lowest empty state are means over any states that are degenerate with them. Those within 0.3 eV can differ, since a flatter band nearby can outweigh that state.", "The rest of the states lies in shells that aren't named, such as most elements' outer s, or in no orbital, as between the atoms. Most metals' empty p shells aren't projected on, so their neighbours' counts and shares take in part of that weight.", "The d shell of Lu is wide enough to take in part of the neighbours' states, so its weight in the filled states can be too high.", "r²SCAN puts Lu's filled 4f levels too high, so their centre is too shallow.", "These states are calculated without spin–orbit coupling, which would split Lu 4f.", "The remaining notes are on the crystal's structure and ground state.", "r²SCAN can choose the wrong magnetic order, or give one to a crystal that really has none."], "caution": "The crystal's structure or ground state is in some doubt; see the notes after the results.", "values": {"filled_shells": {"Lu 5d": {"electrons_per_atom": 1.3, "centre_eV": -4.15, "lower_mark_eV": -6.0, "upper_mark_eV": -1.7}, "Lu 4f": {"electrons_per_atom": 14.0, "centre_eV": -4.49, "lower_mark_eV": -4.8, "upper_mark_eV": -4.2}, "Cr 3d": {"electrons_per_atom": 4.5, "centre_eV": -2.58, "lower_mark_eV": -5.2, "upper_mark_eV": -1.1}, "O 2p": {"electrons_per_atom": 4.9, "centre_eV": -4.43, "lower_mark_eV": -6.0, "upper_mark_eV": -2.2}, "S 3p": {"electrons_per_atom": 4.7, "centre_eV": -3.4, "lower_mark_eV": -5.6, "upper_mark_eV": -1.3}}, "shares_within_0.3_eV_of_the_valence_band_top_percent": {"S 3p": 86, "Cr 3d": 5, "Lu 5d": 4, "O 2p": 1, "the rest": 5}, "shares_within_0.3_eV_of_the_conduction_band_bottom_percent": {"Cr 3d": 64, "S 3p": 17, "Lu 5d": 6, "O 2p": 1, "the rest": 12}, "shares_of_the_highest_filled_state_percent": {"S 3p": 91, "Lu 5d": 3, "Cr 3d": 1, "O 2p": 1, "the rest": 5}, "shares_of_the_lowest_empty_state_percent": {"Cr 3d": 65, "S 3p": 15, "Lu 5d": 7, "O 2p": 1, "the rest": 11}, "other_spins_edge_below_the_valence_band_top_eV": 0.04, "other_spins_edge_above_the_conduction_band_bottom_eV": 0.06, "top_and_bottom_have_opposite_spins": false}, "structure": {"cell": {"a": 11.324, "b": 3.524, "c": 7.69, "beta": 91.54}, "sites": [["Lu", "4i", 0.2382, 0, 0.2989], ["Cr", "2a", 0, 0, 0], ["Cr", "2d", 0, 0.5, 0.5], ["O", "4i", 0.3317, 0, 0.5649], ["S", "4i", 0.0544, 0, 0.7019], ["S", "4i", 0.3581, 0, 0.9638]], "relaxed_in": "r²SCAN", "starting_structure": "a guess, made by putting other elements into another crystal's structure, and relaxing or resizing it with learned potentials"}, "ground_state": {"method": "r²SCAN", "program": "our DFT code", "energy_above_hull_meV_per_atom": 53, "magnetic_order": "ferromagnetic"}, "notes_on_the_results": {"notes": ["The remaining notes are on the crystal's structure and ground state.", "Without a U, the gap in r²SCAN of a compound with moments on an open d shell can be several times too narrow."]}, "run_times": {"this_property": ["Our DFT code, r²SCAN single point with density of states (10 atoms, 324 k-points, 2,312-point k-mesh for the density of states, spin-polarised): 66 s on 16 vCPUs (AMD EPYC)."]}}